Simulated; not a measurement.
{"formula": "YIr4Ga6", "space_group": "P-6m2", "property": "Bader charges", "method": {"name": "r²SCAN, with Bader's analysis of the density", "program": "our DFT code", "known_error": "In our tests on over 100 crystals, our DFT code's and VASP's mean charges of an element differed by 0.01 e in the median, and by about 0.3 e at most, in perchlorates, where our DFT code's match a calculation with all the electrons."}, "notes": ["Sites are numbered by element in the order of the structure's list, and are given only where an element's atoms differ by 0.05 e or more.", "A Bader charge is not an oxidation state: in a salt it's usually smaller, and in an alloy it also counts how the atoms share the space.", "Our own script averages the atoms' charges, and gives any maximum of the density on a bond between two like atoms of a non-metal or metalloid to those atoms.", "Electrons between the atoms, as in an electride, count as an atom's unless the density has a maximum there.", "The values leave out spin–orbit coupling."], "values": {"mean_charges_e": {"Y": 1.83, "Ir": -1.31, "Ga": 0.57}, "charges_of_unlike_sites_e": {"Ir1": -1.45, "Ir2": -1.27, "Ga1": 0.68, "Ga2": 0.46}, "mean_basin_volumes_Å3": {"Y": 15.3, "Ir": 21.9, "Ga": 12.8}}, "structure": {"cell": {"a": 7.353, "c": 3.843}, "sites": [["Y", "1a", 0, 0, 0], ["Ir", "1c", "1/3", "2/3", 0], ["Ir", "3k", 0.7977, 0.2023, 0.5], ["Ga", "3j", 0.5323, 0.4677, 0], ["Ga", "3k", 0.1926, 0.8074, 0.5]], "relaxed_in": "r²SCAN", "starting_structure": "a guess, made by putting other elements into a known structure and scaling its cell"}, "ground_state": {"method": "r²SCAN", "program": "our DFT code", "energy_above_hull_meV_per_atom": 43, "magnetic_order": "none"}, "run_times": {"this_property": ["Our DFT code, r²SCAN single point with Bader charges (11 atoms, 637 k-points): 39 s on 4 vCPUs (AMD EPYC)."]}}